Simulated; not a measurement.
{"formula": "MgI2·H2O", "space_group": "Pnma", "property": "orbital make-up of the electronic states", "method": {"name": "r²SCAN+rVV10, with Löwdin's projections of the states", "program": "our DFT code", "known_error": "In our tests on 61 crystals, our DFT code and VASP agreed within 0.05 eV on a centre and 1 point on a share nine times in ten, but another choice of orbitals often changes a share by 10 to 60% of itself, and typically moves a centre by 0.1 eV, or by 0.3 for an early metal's d and 0.7 for a metal's p."}, "notes": ["Our DFT code projects the states on free atoms' orbitals, made orthogonal by Löwdin's method, and our own script averages over energy, so counts and shares are approximate.", "A shell's centre is the mean energy of the middle 80% of its filled states, over all its element's atoms, and its marks are the means around their 10% and 90% points. Its count includes its share of the bonds, so a formally empty shell has one too.", "What a shell has below the lowest energy that is counted, as in the 2s bands of N, O and F, is left out, so its count can be short.", "Energies are from the valence-band top, and states are counted down to −12 eV. A shell may have gaps between its marks, so its centre is a mean and needn't be a level. Weight in a distant band can pull a mark far out, and the centre too.", "The shares of the highest filled and the lowest empty state are means over any states that are degenerate with them. Those within 0.3 eV can differ, since a flatter band nearby can outweigh that state.", "These states are calculated without spin–orbit coupling, which would split I 5p.", "The remaining notes are on the crystal's structure and ground state.", "The gap in r²SCAN+rVV10 is typically 20 to 30% too narrow, by our tests.", "With spin–orbit coupling a gap in r²SCAN+rVV10 is usually too narrow, so it needn't be nearer the real one than the gap without."], "caution": "Some of these results are doubtful; see the notes after them.", "values": {"filled_shells": {"O 2p": {"electrons_per_atom": 5.1, "centre_eV": -5.53, "lower_mark_eV": -8.8, "upper_mark_eV": -2.7}, "H 1s": {"electrons_per_atom": 0.4, "centre_eV": -8.28, "lower_mark_eV": -9.4, "upper_mark_eV": -4.0}, "I 5p": {"electrons_per_atom": 5.7, "centre_eV": -1.23, "lower_mark_eV": -2.7, "upper_mark_eV": -0.3}}, "shares_within_0.3_eV_of_the_valence_band_top_percent": {"I 5p": 97, "O 2p": 1, "the rest": 1}, "shares_within_0.3_eV_of_the_conduction_band_bottom_percent": {"I 5p": 13, "H 1s": 9, "the rest": 78}, "shares_of_the_highest_filled_state_percent": {"I 5p": 96, "O 2p": 2, "the rest": 2}, "shares_of_the_lowest_empty_state_percent": {"H 1s": 19, "I 5p": 4, "the rest": 76}}, "structure": {"cell": {"a": 9.899, "b": 4.19, "c": 12.333}, "sites": [["Mg", "4c", 0.185, 0.25, 0.0287], ["O", "4c", 0.3156, 0.25, 0.153], ["H", "4c", 0.2925, 0.25, 0.2299], ["H", "4c", 0.4134, 0.25, 0.1462], ["I", "4c", 0.1695, 0.25, 0.4163], ["I", "4c", 0.4759, 0.25, 0.6406]], "relaxed_in": "r²SCAN+rVV10", "starting_structure": "a guess, made by putting other elements into another crystal's structure, and relaxing or resizing it with learned potentials"}, "ground_state": {"method": "r²SCAN+rVV10", "program": "our DFT code", "energy_above_hull_meV_per_atom": 0, "magnetic_order": "none"}, "notes_on_the_results": {"notes": ["The rest of the states lies in shells that aren't named, such as most elements' outer s, or in no orbital, as between the atoms. At the conduction-band bottom it is so large that the named shells are a poor description. Most metals' empty p shells aren't projected on, so their neighbours' counts and shares take in part of that weight."]}, "run_times": {"this_property": ["Our DFT code, r²SCAN+rVV10 single point with density of states (24 atoms, 54 k-points, 390-point k-mesh for the density of states): 66 s on 16 vCPUs (Intel Xeon)."]}}